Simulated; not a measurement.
{"formula": "Ba4Au5Ge3", "space_group": "Cm", "property": "plasma frequency and Fermi velocity", "method": {"name": "r²SCAN", "program": "The DFT code and BoltzTraP2 26.3.1", "known_error": "In our tests on 28 metals, its plasma frequencies missed the measured ones by 13% in the median and were mostly too high, most of all in the magnets Fe and FeSn, at 1.7 and 2.6 times the measured."}, "notes": ["BoltzTraP2 interpolated the bands from 1326 irreducible k-points. The sums over the Fermi surface are at 300 K, without spin–orbit coupling. The plasma frequency is Drude's, unscreened. All electrons are taken to have one mean free path λ, which isn't calculated. Correlations that make electrons heavier are left out."], "structure": {"cell": {"a": 12.035, "b": 4.678, "c": 11.698, "beta": 90.04}, "sites": [["Ba", "2a", 0, 0, 0], ["Ba", "2a", 0.1563, 0, 0.2744], ["Ba", "2a", 0.4348, 0, 0.5085], ["Ba", "2a", 0.697, 0, 0.7636], ["Au", "2a", 0.1427, 0, 0.5576], ["Au", "2a", 0.2835, 0, 0.9876], ["Au", "2a", 0.4416, 0, 0.2152], ["Au", "2a", 0.7375, 0, 0.4588], ["Au", "2a", 0.9719, 0, 0.7247], ["Ge", "2a", 0.4078, 0, 0.8009], ["Ge", "2a", 0.724, 0, 0.0776], ["Ge", "2a", 0.8628, 0, 0.256]], "relaxed_in": "r²SCAN", "starting_structure": "a guess, made by putting other elements into another crystal's structure, and relaxing or resizing it with learned potentials"}, "values": {"plasma_frequency_eV": 1.83, "rms_fermi_velocity_1e5_m_per_s": 3.46, "resistivity_times_mean_free_path_1e-16_ohm_m2": 55.0, "lowest_plasma_frequency_eV": 0.88, "highest_plasma_frequency_eV": 2.49, "resistivity_times_mean_free_path_along_best_axis_1e-16_ohm_m2": 31.3, "resistivity_times_mean_free_path_along_worst_axis_1e-16_ohm_m2": 202}, "ground_state": {"method": "r²SCAN", "program": "dft", "energy_above_hull_meV_per_atom": 35, "magnetic_order": "none"}, "notes_on_the_results": {"notes": ["The plasma frequency is 2.49 eV along b, 1.74 at 8° from [10−1] and 0.88 at 9° from [101], with a root mean square of 1.83. On their own k-mesh, these sums have 0.29 states per eV and atom at the Fermi level.", "The resistivity times λ is 31.3 × 10⁻¹⁶ Ω m² along b, 56.8 at 9° from [10−1] and 202 at 11° from [101], with a harmonic mean of 55.0."]}, "run_times": {"this_property": ["r²SCAN single point with band energies, 8 runs (12 atoms, 160 k-points): from 26 s (bands at 72 k-points) to 71 s (bands at 663 k-points) on 16 vCPUs (AMD EPYC), summing to 7.3 min.", "BoltzTraP2, band interpolation and Boltzmann transport, 4 runs (12 atoms): from 3 s (4 bands, 72 irreducible k-points) to 9 s (5 bands, 1,326 irreducible k-points) on 4 vCPUs, summing to 18 s.", "Together these used 2.0 vCPU-hours."]}}